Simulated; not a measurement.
{"material": "amorphous As₂₇Te₇₃", "family": "chalcogenide glasses", "design": {"Ge": 0, "As": 27, "Sb": 0, "Si": 0, "Ga": 0, "chalcogens": {"Te": 100}}, "nominal_atomic_percent": {"As": 27, "Te": 73.0}, "method": "One small cell of this glass, which a learned potential quenched from the melt. r²SCAN-D3 in the DFT code relaxed the atoms without spin, in a cell whose volume the potential had set, and HSE06 was run on the result. A gap lies between a cell's highest filled and lowest empty levels at Γ. The gap without tail states leaves about four orbitals per hundred atoms out of each band. The formation energy is from the elements' crystals, with no correction. The quench is many orders of magnitude faster than any real melt's, and the glass has no hydrogen or pores, so a deposited film may be denser or lighter. This composition may crystallise or unmix when it is really melted. In tests r²SCAN-D3 lowered the potential's resting cells by 20 to 75 meV/atom, so the potential's structures are approximate.", "check_against_measurements": "None of these values has been checked against measurements.", "atoms_in_the_cell": {"As": 22, "Te": 59}, "shows_crystalline_order": false, "formation_energy_ev_per_atom": 0.108, "r2scan_gap_ev": 0.444, "r2scan_gap_without_tail_states_ev": 0.909, "hse06_gap_ev": 0.648, "hse06_gap_without_tail_states_ev": 1.236, "relaxation": {"converged": true, "steps": 28, "energy_change_ev": -3.424, "largest_force_left_ev_per_angstrom": 0.036}, "structure_from_the_learned_potential": {"cubic_cell_side_angstrom": 13.955, "positions_angstrom": {"As": [[4.51, 13.834, 0.65], [11.818, 8.422, 5.124], [9.274, 0.844, 10.802], [5.727, 2.179, 9.917], [11.582, 2.918, 2.115], [5.198, 5.777, 0.631], [3.022, 12.322, 13.228], [10.708, 9.992, 6.733], [9.144, 2.31, 6.943], [2.011, 11.474, 2.12], [1.889, 3.844, 8.422], [13.86, 12.678, 1.591], [7.007, 1.215, 11.866], [3.778, 13.017, 10.92], [3.753, 8.211, 11.783], [4.154, 9.354, 6.691], [7.275, 1.636, 1.959], [7.06, 6.537, 6.473], [3.421, 13.418, 2.879], [11.893, 10.838, 10.706], [4.014, 7.346, 8.196], [6.445, 7.657, 8.691]], "Te": [[0.121, 0.274, 3.748], [9.936, 8.346, 8.632], [3.34, 3.745, 0.327], [10.196, 4.762, 4.862], [2.25, 13.627, 7.341], [0.532, 9.131, 0.17], [12.595, 13.338, 10.096], [3.443, 1.661, 11.094], [10.041, 3.373, 10.912], [11.106, 5.58, 7.421], [1.773, 2.286, 6.256], [7.886, 0.772, 4.409], [12.458, 13.379, 7.346], [4.128, 2.885, 2.85], [2.24, 8.211, 4.343], [5.53, 1.692, 5.622], [11.831, 2.192, 6.992], [1.27, 10.803, 4.583], [8.484, 0.205, 8.357], [9.304, 10.792, 9.917], [9.006, 0.094, 0.61], [13.653, 2.907, 9.643], [3.337, 8.333, 0.445], [5.871, 4.749, 10.561], [11.649, 5.898, 0.177], [0.989, 0.003, 13.496], [0.095, 5.926, 12.654], [6.212, 8.149, 4.533], [8.302, 10.583, 5.643], [9.673, 9.499, 13.932], [6.641, 8.284, 0.747], [6.397, 8.361, 11.92], [6.344, 12.672, 11.398], [6.197, 10.245, 8.263], [2.53, 10.601, 8.514], [11.32, 0.8, 3.723], [9.279, 10.903, 3.005], [0.678, 5.903, 7.219], [10.292, 7.378, 12.215], [5.028, 13.453, 7.272], [3.216, 5.596, 11.348], [1.003, 10.302, 11.681], [5.238, 11.633, 3.633], [5.046, 5.596, 3.304], [13.888, 9.815, 7.759], [0.288, 6.936, 2.784], [11.355, 11.59, 13.173], [9.876, 7.269, 3.749], [6.261, 11.92, 1.062], [0.537, 4.514, 4.255], [12.002, 10.552, 3.527], [11.176, 1.659, 13.761], [8.491, 3.986, 2.099], [0.189, 3.168, 12.404], [0.193, 7.579, 9.452], [0.308, 3.043, 1.821], [8.676, 4.497, 8.712], [4.73, 5.294, 6.707], [7.28, 4.361, 13.524]]}}, "structure_relaxed_by_dft": {"cubic_cell_side_angstrom": 13.955, "positions_angstrom": {"As": [[4.449, 0.119, 0.781], [11.833, 8.625, 5.519], [8.894, 0.46, 10.778], [5.538, 2.473, 9.656], [11.511, 3.0, 1.922], [5.484, 5.839, 0.721], [2.895, 12.641, 13.367], [10.362, 10.223, 6.701], [9.259, 2.072, 6.811], [2.108, 11.556, 2.199], [1.554, 3.837, 8.752], [13.857, 12.66, 1.974], [6.591, 1.138, 11.491], [3.124, 13.278, 10.962], [3.964, 8.473, 11.753], [4.248, 9.339, 6.366], [7.238, 1.693, 1.922], [7.221, 6.349, 6.505], [3.742, 13.258, 3.027], [11.63, 10.976, 10.967], [3.946, 7.314, 7.856], [6.365, 7.597, 8.534]], "Te": [[13.89, 0.313, 4.037], [9.741, 8.652, 8.667], [3.327, 4.27, 13.939], [10.502, 4.873, 5.195], [2.466, 13.734, 7.343], [0.613, 9.197, 0.21], [12.648, 13.396, 10.397], [3.284, 1.928, 11.006], [9.741, 2.953, 10.869], [11.634, 5.788, 7.534], [2.036, 2.406, 6.576], [7.645, 0.227, 4.049], [12.677, 13.373, 7.593], [3.312, 2.434, 2.037], [2.706, 7.972, 3.832], [5.849, 1.831, 5.478], [11.948, 2.045, 7.144], [1.5, 10.441, 4.501], [8.751, 13.824, 8.168], [9.012, 10.847, 10.251], [8.816, 0.08, 0.379], [13.27, 3.015, 9.883], [3.486, 8.586, 0.384], [6.093, 4.81, 11.069], [11.178, 5.716, 13.42], [0.526, 13.731, 13.55], [0.017, 6.108, 13.14], [6.462, 7.671, 4.259], [8.152, 10.459, 5.227], [9.819, 9.427, 0.382], [6.83, 8.36, 0.858], [6.568, 8.301, 11.995], [5.712, 12.714, 10.82], [6.37, 10.122, 7.842], [2.986, 10.442, 8.449], [11.252, 0.933, 3.56], [9.626, 11.324, 2.943], [0.48, 5.903, 7.298], [10.232, 7.866, 12.021], [5.343, 0.007, 7.548], [3.488, 5.891, 11.096], [0.626, 10.071, 11.59], [5.406, 11.148, 2.977], [4.975, 5.395, 3.288], [0.305, 9.727, 8.199], [0.017, 7.025, 3.364], [11.256, 11.769, 13.428], [10.586, 7.225, 3.669], [6.247, 11.812, 0.449], [0.359, 4.468, 4.257], [12.303, 10.496, 3.729], [11.102, 1.687, 13.623], [8.536, 3.889, 2.543], [0.311, 3.37, 12.523], [0.24, 7.595, 10.266], [0.256, 3.095, 1.795], [8.427, 3.831, 8.553], [4.932, 5.072, 6.791], [7.566, 4.36, 13.847]]}}, "run_times": ["a learned potential's quench at 0.5 K/ps in LAMMPS, 4 melts to a run, 4 runs (400 atoms): 6,447 to 6,475 s each on 4 vCPUs (AMD EPYC).", "a learned potential's quench of 6 small cells in LAMMPS (81 atoms): 341 s on 4 vCPUs (AMD EPYC).", "r²SCAN-D3 relaxation, 6 runs (81 to 82 atoms): 204 to 555 s each on 16 vCPUs (AMD EPYC).", "r²SCAN-D3 single point, 6 runs (81 to 82 atoms): 10 to 21 s each on 16 vCPUs (AMD EPYC).", "HSE06 single point, 6 runs (81 to 82 atoms): 34 to 71 s each on 16 vCPUs (AMD EPYC, Intel Xeon)."]}